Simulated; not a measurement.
{"reaction": "RuOF4 + SiH4 → RuH(SiH3O)F4", "what": "Addition in the gas: the Si–H bond of SiH4 adds across Ru=O, with H going to Ru.", "about": "One reaction of two uncharged molecules in the gas. The first is a precursor for atomic layer or chemical vapour deposition, a fragment of one or the product of its earlier exchanges, and the other a co-reactant, etchant, by-product or radical that it may meet. Such reactions run where doses overlap, and are only analogues of those on a surface. The reaction was listed by rule, so the same pair may react faster in another way, and its molecules may never have been made. Each is taken as a monomer, though some, such as BH3 and many of Al's, dimerise. Formulas show which atoms are joined, and no multiple bonds.", "method": {"program": "PySCF 2.15.1, in Gaussian basis sets with density fitting. Elements beyond Kr have scalar-relativistic core potentials, and lighter ones no relativity.", "search": "The learned potential OrbMol-v2 searched each molecule's shapes, conformers and spins. It sought the path from random guesses with the bonds half made, and by drawing the free molecules together, and followed each saddle down on both sides. Isomers of one complex are taken to interconvert freely.", "structures": "The lowest few forms of each molecule and the lowest path's saddles were relaxed in ωB97X-D3(BJ), in def2-TZVP with def2-SVP on C and H. So were that path's intermediates, and the reactants' complex and the deepest one where the potential binds them by over 34 kJ/mol, in one whole spin. That functional also gave the harmonic vibrations (by finite differences), the dipoles, the Mayer bond orders and the Hirshfeld charges, whose free atoms are spherical, spin-restricted Hartree–Fock ones.", "energies": "Single points on those structures in def2-TZVPD, with no counterpoise correction. ωB97M-V is the main method, and each molecule has the spin that is lowest in it. Open shells are unrestricted, and so is a singlet saddle, pair's complex or molecule with a partly filled d shell, where ωB97X-D3(BJ) finds that lower. Those states were tested for stability only in that functional, from which the others start. The d⁰ molecules of Cr, Ru and Os were tested too, unless a doubt says otherwise, but are taken as open shells only where all four functionals prefer that by 8 kJ/mol or more, since exact exchange favours it. Other singlet molecules are restricted and untested. r²SCAN has no exact exchange, and usually puts barriers too low. Spin–orbit coupling is left out, but for the levels of free O, OH and halogen atoms, which are from separate first-order PBE0 runs in our DFT code.", "thermal_terms": "Ideal gases at 1 bar, of rigid rotors with unscaled harmonic vibrations, each in one conformer. The entropy of modes under about 100 cm⁻¹ is damped by Grimme's formula. All the methods share these terms."}, "known_errors": ["Against measurements on small molecules, ωB97M-V missed three of our five marks. Its reaction enthalpies are off by 7 kJ/mol on average (8%) in 27 cases with no transition metal, which passed, and by 20 (24%) in 14 with one, which missed. Its 16 rates of abstraction are off threefold on average, which passed. Its 12 other rates are off twentyfold, and their changes between like cases by 106%, which missed. The worst are its only two of transition metals: Ti(NMe2)4 with NH3 is ten million times too slow, for no known reason, and Fe(CO)4 with H2, which changes spin, 20,000 times too fast. Its 20 activation energies are off by 7 kJ/mol (42%), which missed. In that order CCSD(T), which lacks that Ti case, is off by 6%, 16%, elevenfold, eightfold and 21%. Four more cases have no calculated rate. Nearly all the rates are of silanes and germanes, and none is of Mo, W, Ru, Rh or Ir, nor of an exchange between centres, a silylation, an addition to an oxo or a transfer of O.", "In 47 random cases with a rate, most of them small, a separate search from other random starts gave one over ten times higher in 1 (2%), by 300,000 times, and over ten times lower in 2.", "DFT refines only the potential's lowest saddle for a stage, unless that fails. "], "molecules": {"RuOF4": {"spin": "singlet", "other_spins_over_it_kJ_mol": {"triplet": {"ωB97M-V": 39.7, "PW6B95-D3(BJ)": 29.9, "PBE0-D3(BJ)": 22.1, "r²SCAN-D4": 12.0}}, "charges_e": ["Ru +1.00"], "dipole_D": 2.36, "symmetry_number": 4}, "SiH4": {"spin": "singlet", "reacting_bonds": ["Si–H 1.48 Å, order 0.96"], "charges_e": ["Si +0.29"], "dipole_D": 0.0, "symmetry_number": 12}, "RuH(SiH3O)F4": {"spin": "triplet", "reacting_bonds": ["Ru–H 1.54 Å, order 0.92", "Si–O 1.69 Å, order 0.99"], "charges_e": ["Ru +0.80", "Si +0.42"], "dipole_D": 3.51, "symmetry_number": 1}}, "the_parted_bond_in_the_product": "Si–H 4.93 Å, order 0.00", "reaction_enthalpy_at_298_K_kJ_mol": {"ωB97M-V": 18.1, "PW6B95-D3(BJ)": 19.9, "PBE0-D3(BJ)": 19.2, "r²SCAN-D4": 26.6, "range": "8.5 kJ/mol, 41% of their mean size", "signs": "agree"}, "of_which_zero_point_kJ_mol": 0.4, "reaction_entropy_at_298_K_J_mol_K": -90.0, "ωB97M-V_reaction_free_energy_at_1_bar_kJ_mol": {"100 °C": 52.3, "200 °C": 61.9, "300 °C": 71.3, "400 °C": 80.5}, "paths": [{"whole_spin": "singlet", "tries": 192, "path": "The lowest found, which DFT didn't confirm whole, so it has no rate. A lower one may exist.", "stages": [{"no_saddle_in_DFT": "The potential has one between the reactants' complex and the product. DFT converged one from it, but its descents didn't reach those minima.", "electronic_energy_of_the_potentials_saddle_over_the_free_reactants_kJ_mol": {"ωB97M-V": 110.4, "PW6B95-D3(BJ)": 93.3, "PBE0-D3(BJ)": 90.4, "r²SCAN-D4": 73.0, "range": "37.4 kJ/mol, 41% of their mean size", "signs": "agree"}}]}, {"whole_spin": "triplet", "tries": 240, "path": "None was found, which doesn't show that the reaction is slow."}], "doubts": ["Some of these results are doubtful; see the notes after them."], "notes_on_the_results": {"doubts": ["RuH(SiH3O)F4 mixes spins (⟨S²⟩ is 2.81 in ωB97M-V, for 2), so one determinant describes it poorly, and nothing was projected out.", "In ωB97X-D3(BJ) RuH(SiH3O)F4 has a triplet form at least 352 kJ/mol lower, in which a new H–O bond has formed and a ligand has left the Ru, so it may not last."]}, "run_times": ["search over shapes, conformers and spins, with the learned potential OrbMol-v2, 3 runs (5 to 11 atoms): 13 to 40 s each on 4 vCPUs (AMD EPYC, Intel Xeon).", "ωB97X-D3(BJ) relaxations and vibrations, and single points in four functionals, in PySCF (6 atoms): 3,253 s on 16 vCPUs (AMD EPYC).", "ωB97X-D3(BJ) relaxations and vibrations, and single points in four functionals, in PySCF (5 atoms): 24 s on 4 vCPUs (AMD EPYC).", "ωB97X-D3(BJ) relaxations and vibrations, and single points in four functionals, in PySCF (11 atoms): 5,366 s on 8 vCPUs (AMD EPYC).", "search for a reaction's path, with the learned potential OrbMol-v2, 4 runs (11 atoms): 272 to 515 s each on 16 vCPUs (AMD EPYC).", "ωB97X-D3(BJ) saddle search and vibrations, and single points in four functionals, in PySCF (11 atoms): 16,590 s on 8 vCPUs (AMD EPYC)."]}